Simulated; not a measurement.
{"material": "I4/mcm Ba₃SiO₅(112) on Fm-3m GeTe(110)", "family": "junctions of semiconductors and insulators", "design": {"substrate": "GeTe Fm-3m", "film": "Ba3SiO5", "fit": 1}, "method": "One abrupt interface between two stoichiometric slabs in vacuum, at 0 K, with the film strained to the substrate. Indices are on the axes of each space group's standard setting. Each crystal was relaxed beforehand in r²SCAN+rVV10 in VASP. The learned potential PET-MAD ranked its faces and endings, and with D3 chose the arrangement, and but for magnetic metals and some other magnets set the film's thinning and inner displacements and each slab's far face, which DFT holds as they are. r²SCAN+rVV10 in our DFT code (PAW, 480 eV, dipole correction) relaxed up to 6 Å on each side of the interface, and the same atoms of each slab alone, for up to three pairs of endings. The values are those of the pair with the highest work of separation less the cost of its two cuts, which is the potential's less what the bare slabs gain in DFT. Band edges are those of the unstrained bulk crystals in HSE06, plus any spin–orbit shift from r²SCAN in VASP, lined up by the atoms' potentials in each slab's middle, and followed to the interface along any field there.", "check_against_measurements": {"summary": "The valence offsets were compared with published measurements on 103 pairs, whatever face was measured, and the conduction offsets on 40, many of them derived from measured gaps. They were 0.91 and 0.93 eV off (root mean square). Half of the valence offsets were within 0.38 eV, but 19 missed by over 1 eV, and the worst by 3.9 eV. Sorted afterwards, those with a face that is said to be made neutral by a partly filled plane, or with a warning of a field, did no better than predicting no change, and those with a gap of over 6 eV were about 1.2 eV off. The work and the dipole are unchecked. About a fifth of the library was added after this comparison: most of its magnets, ordered alloys and semimetals, every crystal of over 24 atoms, and those with Pr, Nd or a noble gas.", "properties": {"valence offset": {"bar": "missed, with a mean error in a change of 0.92 eV, against a bar of 0.35 and 1.76 for predicting no change", "least_change_taken_as_resolved": "0.95 eV"}, "conduction offset": {"bar": "missed, with a mean error in a change of 0.70 eV, against a bar of 0.35 and 1.42 for predicting no change", "least_change_taken_as_resolved": "0.95 eV"}}}, "known_limit": "Our DFT code often warns that a k-mesh, which is shifted off Γ, lacks the crystal's symmetry. For 107 bulk crystals with that warning, the HSE06 gaps were within 0.1 eV of VASP's. Its effect on the slabs is untested.", "warnings": ["Spin–orbit coupling may close or invert GeTe's gap, which these edges don't allow for, so they may be out by a few tenths of an eV.", "Nothing tests how far the two crystals would react in time, or whether this interface could be grown. Other faces, endings or oxygen contents can give very different values."], "caution": "Some of these results are doubtful; see the notes after them.", "substrate": {"formula": "GeTe", "space_group": "Fm-3m", "lattice_lengths_A": [5.945, 5.945, 5.945], "face": "(110)", "cells_in_the_ending": 1, "outer_planes_before_relaxing": "GeTe, GeTe at 2.1 Å", "on_the_relaxed_bare_face": "each element's outermost atom lies at a depth of 0.0 Å for Te and 0.3 Å for Ge", "hse06_gap_eV": 0.28, "r2scan_rvv10_gap_without_spin_orbit_coupling_eV": 0.12, "spin_orbit_coupling_included": true, "bare_ionisation_energy_eV": 4.54, "bare_electron_affinity_eV": 4.26}, "film": {"formula": "Ba3SiO5", "space_group": "I4/mcm", "lattice_lengths_A": [7.252, 7.252, 11.241], "face": "(112)", "cells_in_the_ending": 1, "outer_planes_before_relaxing": "Ba₂O, BaO₂ at 1.3 Å, O at 1.6 Å, Si₂O₂ at 1.9 Å (the cut goes through a plane of Ba₄O₂, and leaves it partly filled, with Ba₂O)", "on_the_relaxed_bare_face": "each element's outermost atom lies at a depth of 0.0 Å for Ba, 0.3 Å for O and 1.7 Å for Si", "note": "The lattice lengths are the unstrained crystal's, and the bare levels the strained film's.", "hse06_gap_eV": 4.94, "r2scan_rvv10_gap_without_spin_orbit_coupling_eV": 3.93, "spin_orbit_coupling_included": true, "bare_ionisation_energy_eV": 3.09, "bare_electron_affinity_eV": -1.85}, "fit": "1 cell of Ba₃SiO₅(112) on 3 of GeTe(110), with [11-1] along [1-1-2], in 75.0 Å² and 156 atoms; the film is strained by +0.4% and −4.3% in the plane and +1.3% along its normal", "values": {"valence_offset_eV": -0.22, "conduction_offset_eV": 4.43, "work_of_separation_J_per_m2": 0.38, "shortest_distance_across_A": 3.09, "interface_dipole_eV": -1.67, "alignment": "straddling (type I), with the lower conduction edge in GeTe and the higher valence edge in GeTe"}, "standard_errors": {"valence_offset_eV": 0.2, "conduction_offset_eV": 0.2, "interface_dipole_eV": 0.2}, "definitions": {"valence_offset_eV": "The film's valence edge less the substrate's.", "conduction_offset_eV": "The film's conduction edge less the substrate's.", "work_of_separation_J_per_m2": "The energy to part the interface into two relaxed slabs, with the film still strained.", "shortest_distance_across_A": "The shortest distance between an atom of the substrate and one of the film.", "interface_dipole_eV": "How far joining raises the film's levels against the substrate's, from where a common vacuum level puts them.", "standard_errors": "Rough allowances for tied endings, a field in a slab, charge in r²SCAN's bands or a semimetal's gap on the k-mesh. They aren't statistical, and leave out the method's own error."}, "search": ["the learned potential PET-MAD, with D3's dispersion, relaxed 32 placings, and has a work of separation of 0.48 J/m² for this one", "GeTe ends, before relaxing and in one cell of its face, in GeTe, GeTe at 2.1 Å", "Ba₃SiO₅ ends, before relaxing and in one cell of its face, in Ba₂O, BaO₂ at 1.3 Å, O at 1.6 Å, Si₂O₂ at 1.9 Å (the cut goes through a plane of Ba₄O₂, and leaves it partly filled, with Ba₂O)"], "other_endings": [], "bonding": "shortest distance across 3.09 Å (O–Ge, the film's atom first); contacts within 1.17 times their covalent radii and 0.7 Å of both atoms' shortest: Ba–Te 5.3 per nm² at 3.57–4.06 Å, Ba–Ge 2.7 per nm² at 3.64–3.84 Å", "structure": {"cell_A": [[4.204, 5.945, 0.0], [-8.407, 5.945, 0.0], [0.0, 0.0, 56.0]], "symbols": "Ge Te Ge Te Ge Te Ge Te Ge Te Ge Te Ge Te Ge Te Ge Te Ge Te Ge Te Ge Te Ge Te Ge Te Ge Te Ge Te Ge Te Ge Te Ge Te Ge Te Ge Te Ge Te Ge Te Ge Te Ge Te Ge Te Ge Te Ge Te Ge Te Ge Te Ge Te Ge Te Ge Te Ba Ba O O O Ba O Si Si O O O Ba O O O Ba Ba Ba Ba O O O Ba O Si Si O O O Ba O O O Ba Ba Ba Ba O O O Ba O Si Si O O O Ba O O O Ba Ba Ba Ba O O O Ba O Si Si O O O Ba O O O Ba Ba Ba Ba O O O Ba O Si Si O O O Ba O O O Ba Ba", "substrate_atoms": 66, "positions_from_the_learned_potential_A": [[-4.2, 6.12, 7.11], [-4.2, 8.83, 6.81], [-2.1, 8.98, 8.7], [-2.1, 5.88, 8.94], [-4.2, 6.14, 11.23], [-4.2, 8.86, 11.14], [-2.1, 8.92, 13.18], [-2.1, 5.94, 13.18], [-4.2, 5.94, 15.28], [-4.2, 8.92, 15.28], [-2.1, 8.92, 17.38], [-2.1, 5.94, 17.38], [-4.2, 5.94, 19.48], [-4.2, 8.92, 19.48], [-2.1, 8.92, 21.59], [-2.1, 5.94, 21.59], [-4.19, 6.1, 23.53], [-4.21, 8.84, 23.66], [-2.09, 8.94, 25.91], [-2.12, 5.82, 25.85], [-4.23, 6.09, 27.64], [-4.17, 8.75, 27.81], [0.0, 0.17, 7.11], [0.0, 2.89, 6.81], [2.11, 3.04, 8.7], [-6.3, 5.88, 8.94], [0.0, 0.19, 11.23], [-0.0, 2.92, 11.14], [-6.31, 8.92, 13.18], [-6.31, 5.94, 13.18], [0.0, 0.0, 15.28], [0.0, 2.97, 15.28], [2.1, 2.97, 17.38], [-6.31, 5.94, 17.38], [0.0, 0.0, 19.48], [0.0, 2.97, 19.48], [2.1, 2.97, 21.59], [-6.31, 5.94, 21.59], [-0.01, 0.16, 23.52], [-0.01, 2.9, 23.65], [2.11, 3.01, 25.94], [-6.31, 5.83, 25.83], [0.02, 0.17, 27.69], [0.01, 2.83, 27.91], [0.0, 6.12, 7.11], [0.0, 8.83, 6.81], [-2.1, 3.04, 8.7], [2.1, 5.88, 8.94], [0.0, 6.14, 11.23], [-0.0, 8.86, 11.14], [-2.1, 2.97, 13.18], [2.1, 5.94, 13.18], [0.0, 5.94, 15.28], [-0.0, 8.92, 15.28], [-2.1, 2.97, 17.38], [2.1, 5.94, 17.38], [0.0, 5.94, 19.48], [-0.0, 8.92, 19.48], [-2.1, 2.97, 21.59], [2.1, 5.94, 21.59], [0.01, 6.1, 23.53], [0.01, 8.84, 23.65], [-2.09, 3.0, 25.97], [2.12, 5.83, 25.85], [0.01, 6.06, 27.74], [-0.04, 8.75, 27.86], [2.15, 3.4, 49.03], [-0.98, 9.05, 49.19], [-3.76, 8.49, 48.93], [2.3, 5.75, 47.92], [0.14, 7.25, 48.09], [-1.54, 2.46, 48.06], [-0.07, 4.54, 47.92], [0.74, 5.88, 47.47], [-3.49, 8.87, 47.38], [-3.65, 4.23, 47.71], [0.99, 1.67, 47.72], [-2.47, 10.13, 47.26], [-5.27, 6.26, 47.14], [-4.92, 9.16, 46.65], [-2.82, 7.61, 46.58], [0.65, 5.95, 45.83], [-0.45, 8.68, 45.52], [3.84, 5.7, 45.62], [-2.01, 5.32, 45.74], [1.09, 3.18, 45.54], [-1.67, 2.48, 45.33], [-4.33, 5.36, 44.41], [-6.47, 6.89, 44.4], [-3.98, 8.14, 44.15], [-2.53, 10.22, 44.0], [-5.8, 5.57, 43.71], [-1.57, 2.63, 43.69], [2.62, 4.1, 43.7], [-1.58, 7.07, 43.7], [-0.66, 3.94, 43.38], [0.8, 5.98, 43.19], [-3.04, 2.82, 43.01], [-0.9, 1.29, 43.02], [-5.69, 5.71, 42.08], [1.45, 2.49, 41.78], [-2.71, 5.44, 41.78], [-4.26, 10.98, 41.78], [-1.2, 8.83, 41.78], [-3.97, 8.16, 41.48], [1.79, 5.11, 40.56], [-0.36, 6.63, 40.54], [-2.05, 1.94, 40.37], [-0.6, 3.99, 40.18], [0.31, 5.3, 39.88], [-3.87, 8.3, 39.85], [-3.88, 3.83, 39.87], [0.33, 0.85, 39.87], [-2.95, 9.61, 39.54], [-5.7, 5.71, 39.35], [-5.34, 8.49, 39.17], [-3.2, 6.97, 39.18], [0.42, 5.44, 38.25], [-0.84, 8.16, 37.95], [3.4, 5.17, 37.94], [-2.35, 4.77, 37.94], [0.71, 2.62, 37.95], [-2.06, 1.94, 37.65], [-4.71, 4.84, 36.72], [-6.86, 6.36, 36.71], [-4.35, 7.62, 36.54], [-2.89, 9.66, 36.35], [-6.18, 5.02, 36.03], [-1.95, 2.12, 36.0], [2.26, 3.57, 36.13], [-1.95, 6.59, 36.13], [-1.02, 3.42, 35.76], [0.44, 5.48, 35.59], [0.79, 8.27, 35.33], [2.93, 6.74, 35.32], [-6.09, 5.18, 34.4], [1.02, 1.91, 34.02], [-3.13, 4.94, 34.16], [-4.63, 10.43, 34.18], [-1.54, 8.3, 33.97], [-4.24, 7.65, 33.93], [1.37, 4.43, 33.12], [-0.73, 5.99, 33.24], [1.72, 7.35, 32.53], [-1.06, 3.49, 32.47], [-0.06, 4.76, 32.4], [-4.3, 7.7, 32.28], [-4.11, 3.44, 32.11], [3.92, 5.99, 32.07], [-3.51, 9.06, 31.88], [-6.22, 5.16, 31.49], [-5.85, 7.8, 31.8], [-3.67, 6.32, 31.71], [0.23, 5.23, 30.87], [2.67, 4.22, 30.7], [-2.53, 4.54, 30.5]], "relaxed_positions_A": [[-4.2, 6.12, 7.11], [-4.2, 8.83, 6.81], [-2.1, 8.98, 8.7], [-2.1, 5.88, 8.94], [-4.2, 6.14, 11.23], [-4.2, 8.86, 11.14], [-2.1, 8.92, 13.18], [-2.1, 5.94, 13.18], [-4.2, 5.94, 15.28], [-4.2, 8.92, 15.28], [-2.1, 8.92, 17.38], [-2.1, 5.94, 17.38], [-4.2, 5.94, 19.48], [-4.2, 8.92, 19.48], [-2.1, 8.92, 21.59], [-2.1, 5.94, 21.59], [-4.2, 6.14, 23.54], [-4.2, 8.86, 23.65], [-2.09, 8.95, 25.93], [-2.1, 5.82, 25.89], [-4.24, 6.11, 27.66], [-4.15, 8.76, 27.82], [0.0, 0.17, 7.11], [0.0, 2.89, 6.81], [2.11, 3.04, 8.7], [-6.3, 5.88, 8.94], [0.0, 0.19, 11.23], [-0.0, 2.92, 11.14], [-6.31, 8.92, 13.18], [-6.31, 5.94, 13.18], [0.0, 0.0, 15.28], [0.0, 2.97, 15.28], [2.1, 2.97, 17.38], [-6.31, 5.94, 17.38], [0.0, 0.0, 19.48], [0.0, 2.97, 19.48], [2.1, 2.97, 21.59], [-6.31, 5.94, 21.59], [-0.02, 0.21, 23.55], [-0.0, 2.92, 23.66], [2.09, 3.02, 26.0], [-6.31, 5.84, 25.83], [0.03, 0.18, 27.72], [0.02, 2.83, 27.95], [0.0, 6.12, 7.11], [0.0, 8.83, 6.81], [-2.1, 3.04, 8.7], [2.1, 5.88, 8.94], [0.0, 6.14, 11.23], [-0.0, 8.86, 11.14], [-2.1, 2.97, 13.18], [2.1, 5.94, 13.18], [0.0, 5.94, 15.28], [0.0, 8.92, 15.28], [-2.1, 2.97, 17.38], [2.1, 5.94, 17.38], [0.0, 5.94, 19.48], [0.0, 8.92, 19.48], [-2.1, 2.97, 21.59], [2.1, 5.94, 21.59], [-0.0, 6.14, 23.55], [0.02, 8.86, 23.65], [-2.12, 3.0, 26.05], [2.12, 5.84, 25.9], [-0.01, 6.04, 27.83], [-0.05, 8.74, 27.9], [2.16, 3.44, 48.99], [-0.98, 9.08, 49.15], [-3.76, 8.53, 48.9], [2.3, 5.79, 47.88], [0.15, 7.29, 48.06], [-1.53, 2.5, 48.03], [-0.06, 4.58, 47.88], [0.74, 5.92, 47.44], [-3.48, 8.91, 47.34], [-3.64, 4.27, 47.67], [0.99, 1.71, 47.68], [-2.46, 10.16, 47.22], [-5.27, 6.3, 47.11], [-4.91, 9.2, 46.61], [-2.81, 7.65, 46.55], [0.65, 5.99, 45.79], [-0.45, 8.72, 45.48], [3.85, 5.74, 45.58], [-2.0, 5.36, 45.7], [1.09, 3.22, 45.5], [-1.66, 2.52, 45.29], [-4.33, 5.4, 44.37], [-6.47, 6.93, 44.37], [-3.97, 8.18, 44.12], [-2.52, 10.26, 43.97], [-5.79, 5.61, 43.68], [-1.57, 2.67, 43.65], [2.63, 4.14, 43.66], [-1.58, 7.11, 43.66], [-0.65, 3.97, 43.34], [0.8, 6.02, 43.15], [-3.04, 2.86, 42.97], [-0.9, 1.33, 42.98], [-5.69, 5.75, 42.04], [1.46, 2.53, 41.74], [-2.71, 5.48, 41.74], [-4.25, 11.02, 41.74], [-1.2, 8.87, 41.74], [-3.96, 8.2, 41.44], [1.79, 5.15, 40.52], [-0.36, 6.67, 40.51], [-2.05, 1.98, 40.34], [-0.59, 4.03, 40.14], [0.32, 5.34, 39.84], [-3.86, 8.34, 39.81], [-3.87, 3.87, 39.83], [0.33, 0.89, 39.83], [-2.95, 9.65, 39.51], [-5.7, 5.75, 39.31], [-5.33, 8.53, 39.13], [-3.19, 7.01, 39.14], [0.42, 5.48, 38.21], [-0.83, 8.2, 37.91], [3.4, 5.21, 37.9], [-2.34, 4.8, 37.91], [0.71, 2.65, 37.91], [-2.06, 1.98, 37.61], [-4.71, 4.88, 36.69], [-6.85, 6.4, 36.67], [-4.34, 7.65, 36.5], [-2.88, 9.7, 36.31], [-6.18, 5.06, 35.99], [-1.95, 2.15, 35.97], [2.25, 3.59, 36.05], [-1.95, 6.62, 36.06], [-1.02, 3.45, 35.7], [0.44, 5.52, 35.55], [0.79, 8.3, 35.28], [2.93, 6.77, 35.28], [-6.08, 5.21, 34.36], [1.03, 1.95, 34.02], [-3.13, 4.96, 34.15], [-4.62, 10.47, 34.15], [-1.55, 8.33, 33.94], [-4.25, 7.69, 33.9], [1.37, 4.48, 33.07], [-0.74, 6.02, 33.18], [1.73, 7.39, 32.53], [-1.04, 3.52, 32.38], [-0.06, 4.8, 32.34], [-4.3, 7.74, 32.26], [-4.09, 3.47, 32.04], [3.92, 6.03, 32.01], [-3.51, 9.1, 31.84], [-6.2, 5.2, 31.47], [-5.86, 7.85, 31.77], [-3.67, 6.37, 31.67], [0.24, 5.28, 30.8], [2.67, 4.25, 30.68], [-2.52, 4.6, 30.49]], "largest_force_eV_per_A": 0.027}, "notes_on_the_results": {"warnings": ["The slab of Ba₃SiO₅ carries a field, by which its levels are put 0.14 eV higher at the interface than in its middle. The values are less sure for that.", "Ba₃SiO₅'s bare levels, and so the dipole, are those of its partly filled plane, and may be far from a real surface's. So may the line-up, where the crystals hardly bond.", "In r²SCAN's narrower gaps the two crystals' bands overlap, so charge that passes between them may make the offsets too small."]}, "run_times": ["structure search with the learned potential PET-MAD and D3 (156 atoms): 391 s on 16 vCPUs (Intel Xeon).", "r²SCAN+rVV10 potentials and edges of a bulk crystal in our DFT code, 2 runs (2 to 18 atoms): 3 to 9 s each on 16 vCPUs (AMD EPYC).", "HSE06 band edges of a bulk crystal in our DFT code, 2 runs (2 to 18 atoms): 5 to 22 s each on 16 vCPUs (AMD EPYC, Intel Xeon).", "r²SCAN+rVV10 relaxation of a slab in our DFT code, 3 runs (66 to 156 atoms): 71 to 732 s each on 16 vCPUs (Intel Xeon).", "r²SCAN+rVV10 single point of a slab in our DFT code, 3 runs (66 to 156 atoms): 49 to 406 s each on 16 vCPUs (Intel Xeon)."]}